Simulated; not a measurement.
{"formula": "Cs2Cu3ZnF12", "space_group": "R-3m", "property": "magnetocrystalline anisotropy and orbital moments", "method": {"name": "r²SCAN with spin–orbit coupling, by second variation with a local stand-in for r²SCAN's exchange–correlation kernel in the spins' response", "program": "dft", "known_error": "On 20 ferromagnetic metals in our tests, given their measured structures and orders, it had the measured easy direction for 15 and the anisotropy constant within a factor of two for 10, but another order can reverse its sign."}, "notes": ["These values belong to the calculated collinear order, which may well not be the real one, and another order would have others.", "The finest k-mesh has 1,200 points, with 150 empty bands and a smearing of 0.1 eV.", "An element's sites are numbered as they come in the structure.", "The remaining notes are on the crystal's structure and ground state.", "Without a U, r²SCAN can turn an insulating oxide or halide with moments into a metal.", "r²SCAN can give a metal moments that are too large, or that the real one lacks, and can choose the wrong order."], "caution": "The crystal's structure or ground state is in some doubt; see the notes after the results.", "values": {"anisotropy_constant_MJ_per_m3": null}, "structure": {"cell": {"a": 7.265, "c": 17.558}, "sites": [["Cs", "6c", 0, 0, 0.3762], ["Cu", "9d", 0.5, 0, 0.5], ["Zn", "3a", 0, 0, 0], ["F", "18h", 0.1279, 0.8721, 0.1861], ["F", "18h", 0.1343, 0.8657, 0.938]], "relaxed_in": "r²SCAN", "starting_structure": "a guess, made by putting other elements into another crystal's structure, and relaxing or resizing it with learned potentials"}, "ground_state": {"method": "r²SCAN", "program": "dft", "energy_above_hull_meV_per_atom": 0, "magnetic_order": "ferrimagnetic", "kind_of_order_is_decided_in_this_method": false}, "notes_on_the_results": {"notes": ["None of the figures below is given as a value, since it is an oxide or a halide that comes out as a metal, which is often false and then spoils the anisotropy.", "Spin–orbit coupling is added to the collinear state by second variation. In r²SCAN the spin moments within atomic spheres are Cu 1.05 and −1.05; F2 0.10 and −0.09; F1 0.14 and 0.01 μB. The net spin moment gives μ₀M = 0.07 T.", "The easiest direction comes out as [2 −2 −3]. Spins along [1 −1 0.34] cost 0.0339 meV per magnetic atom more, and along [110], the hardest, 0.1497. The barrier between the first two is K = 0.061 MJ/m³, to within about 0.035 from the k-points and their smearing. The order has less symmetry than the crystal, and these directions are for one of its domains.", "Orbital moments within atomic spheres, in second variation, with the spins along [2 −2 −3] and then along [1 −1 0.34], and positive where parallel to the atom's spin: Cu 0.066 and 0.069; F1 −0.003 and −0.002 μB.", "In the calculated order, spins are opposed in 2/3 of the Cu–Cu pairs at 3.63 Å. The real crystal's pattern can be another.", "The remaining notes are on the crystal's structure and ground state.", "The crystal's relaxation began in space group R-3 with 18 atoms in the primitive cell, and ended within 0.03 Å of the higher symmetry of space group R-3m.", "The magnetic order is undecided, since the lowest states are too close to rank with confidence.", "In its magnetic order, a distortion strains the crystal by up to 1.0% and shifts atoms by up to 0.02 Å, which is averaged out in the structure that is given.", "The ground state's Fermi level lies about 0.4 eV above a gap of about 0.4 eV, with 1 electron between them for every 18 atoms."]}, "run_times": {"this_property": ["r²SCAN single point with force-theorem magnetic anisotropy, 2 runs (18 atoms, 150 k-points, spin-polarised): 2.5 min and 12 min (1,200-point k-mesh for the non-self-consistent bands) on 16 vCPUs (Intel Xeon).", "pymatgen, Ewald sums of magnetic dipoles: 2 s on 4 vCPUs (Intel Xeon).", "Together these used 3.8 vCPU-hours."]}}